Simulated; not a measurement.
{"reaction": "HN(CH3)2 + SiH(NH2)3 → H2 + Si(NH2)3(N(CH3)2)", "site": "SiH(NH2)3 stands for a hydride on nitride. The surface is silicon nitride.", "what": "Exchange. It breaks H–N and Si–H, and makes H–H and Si–N.", "about": "In area-selective deposition, unwanted growth often starts at a few sites or flaws of the surface that should stay bare. This is one first reaction at such a site, of a precursor, a fragment of one, an inhibitor, a co-reactant or a by-product. The second reactant is a small molecule that stands for one site of a surface, and its other groups only cap the bonds that would go on into the solid. It's free in the gas, so it lacks the solid's stiffness, crowding and neighbouring sites, and a cap that bends round and binds can set a value or a trend. Each molecule is taken as a monomer, though some dimerise, as many of Al's do. The entropies and rates are those of two free molecules, so they don't give a chance of sticking to a surface. The reaction was listed by rule, so the same pair may react faster in another way, and its molecules may never have been made. A complex may be held by a cap, and needn't be the lowest. Formulas show which atoms were joined at the start, and no multiple bonds.", "method": {"program": "PySCF 2.15.1, in Gaussian basis sets with density fitting. Elements beyond Kr have scalar-relativistic core potentials, and lighter ones no relativity.", "search": "The learned potential OrbMol-v2 searched each molecule's shapes, conformers and spins. It sought the path from random guesses with the bonds half made, and by drawing the free molecules together, and followed each saddle down on both sides. Isomers of one complex are taken to interconvert freely.", "structures": "The lowest few forms of each molecule and the lowest path's saddles were relaxed in ωB97X-D3(BJ), in def2-TZVP with def2-SVP on C and H. So were that path's intermediates, and the reactants' complex and the deepest one where the potential binds them by over 34 kJ/mol, in one whole spin. That functional also gave the harmonic vibrations (by finite differences), the dipoles, the Mayer bond orders and the Hirshfeld charges, whose free atoms are spherical, spin-restricted Hartree–Fock ones.", "energies": "Single points on those structures in def2-TZVPD, with no counterpoise correction. ωB97M-V is the main method, and each molecule has the spin that is lowest in it. Open shells are unrestricted, and so is a singlet saddle, pair's complex or molecule with a partly filled d shell, where ωB97X-D3(BJ) finds that lower. Those states were tested for stability only in that functional, from which the others start. The d⁰ molecules of Cr, Ru and Os were tested too, unless a doubt says otherwise, but are taken as open shells only where all four functionals prefer that by 8 kJ/mol or more, since exact exchange favours it. Other singlet molecules are restricted and untested. r²SCAN has no exact exchange, and usually puts barriers too low. Spin–orbit coupling is left out, but for the levels of free O, OH and halogen atoms, which are from separate first-order PBE0 runs in our DFT code.", "CCSD(T)": "On restricted Hartree–Fock orbitals with a frozen core, in def2-TZVPP, plus MP2's change on going to def2-QZVPP. It isn't extrapolated to a complete basis. Transition metals' outer s and p shells, and the d shells of Ga to Br and In to I, are correlated in these valence bases with no counterpoise correction, which overbinds their saddles and complexes (by up to 26 kJ/mol, or 39%, in a few tests in MP2).", "thermal_terms": "Ideal gases at 1 bar, of rigid rotors with unscaled harmonic vibrations, each in one conformer. The entropy of modes under about 100 cm⁻¹ is damped by Grimme's formula. All the methods share these terms.", "rates": "Transition-state theory from the free reactants over each saddle, with Eckart's tunnelling. That is in series with their meeting, as hard spheres 5 Å across, and with the products' parting, by detailed balance with such a meeting (or for a single product, with its falling apart at kT/h). They're forward rates, in the limit of high pressure, with any complex in a steady state. An error of 10 kJ/mol changes one eightfold at 300 °C. The shared entropies' error can be tenfold too, and isn't in the spread."}, "known_errors": ["Against measurements on small molecules, ωB97M-V missed three of our five marks. Its reaction enthalpies are off by 7 kJ/mol on average (8%) in 27 cases with no transition metal, which passed, and by 20 (24%) in 14 with one, which missed. Its 16 rates of abstraction are off threefold on average, which passed. Its 12 other rates are off twentyfold, and their changes between like cases by 106%, which missed. The worst are its only two of transition metals: Ti(NMe2)4 with NH3 is ten million times too slow, for no known reason, and Fe(CO)4 with H2, which changes spin, 20,000 times too fast. Its 20 activation energies are off by 7 kJ/mol (42%), which missed. In that order CCSD(T), which lacks that Ti case, is off by 6%, 16%, elevenfold, eightfold and 21%. Four more cases have no calculated rate. Nearly all the rates are of silanes and germanes, and none is of Mo, W, Ru, Rh or Ir, nor of an exchange between centres, a silylation, an addition to an oxo or a transfer of O.", "In 47 random cases with a rate, most of them small, a separate search from other random starts gave one over ten times higher in 1 (2%), by 300,000 times, and over ten times lower in 2.", "DFT refines only the potential's lowest saddle for a stage, unless that fails. ", "No site's model was checked against a measurement on a surface. So a small difference between two sites may be chance."], "molecules": {"HN(CH3)2": {"spin": "singlet", "reacting_bonds": ["H–N 1.01 Å, order 0.98"], "dipole_D": 1.07, "symmetry_number": 1}, "SiH(NH2)3": {"spin": "singlet", "reacting_bonds": ["Si–H 1.49 Å, order 0.95"], "charges_e": ["Si +0.42"], "dipole_D": 1.11, "symmetry_number": 1}, "H2": {"spin": "singlet", "reacting_bonds": ["H–H 0.76 Å, order 1.00"], "dipole_D": 0.0, "symmetry_number": 2}, "Si(NH2)3(N(CH3)2)": {"spin": "singlet", "reacting_bonds": ["Si–N 1.72 Å, order 1.11"], "charges_e": ["Si +0.47"], "dipole_D": 0.53, "symmetry_number": 1}}, "reaction_enthalpy_at_298_K_kJ_mol": {"ωB97M-V": -62.5, "PW6B95-D3(BJ)": -59.5, "PBE0-D3(BJ)": -57.5, "r²SCAN-D4": -64.4, "CCSD(T)": -63.0, "range": "6.9 kJ/mol, 11% of their mean size", "signs": "agree"}, "of_which_zero_point_kJ_mol": -19.2, "reaction_entropy_at_298_K_J_mol_K": -58.9, "ωB97M-V_reaction_free_energy_at_1_bar_kJ_mol": {"100 °C": -40.2, "200 °C": -34.4, "300 °C": -28.9, "400 °C": -23.7}, "paths": [{"whole_spin": "singlet", "tries": 224, "path": "The lowest found. A lower one may exist.", "stages": [{"saddle_between": "the reactants' complex and the products' complex, by descents on the potential, whose saddle is like this one", "imaginary_mode_cm-1": "1285i", "enthalpy_over_the_free_reactants_at_298_K_kJ_mol": {"ωB97M-V": 104.4, "PW6B95-D3(BJ)": 108.6, "PBE0-D3(BJ)": 95.4, "r²SCAN-D4": 92.8, "CCSD(T)": 111.5, "range": "18.7 kJ/mol, 18% of their mean size", "signs": "agree"}, "of_which_zero_point_kJ_mol": -6.9, "entropy_at_298_K_J_mol_K": -188.0, "parting": ["H–N 1.21 Å, order 0.46", "Si–H 2.04 Å, order 0.42"], "forming": ["H–H 1.14 Å, order 0.49", "Si–N 1.87 Å, order 0.69"], "other_bonds_between_the_two": ["H–Si 1.98 Å, order 0.17"], "charge_on_the_first_reactants_atoms_e": 0.13, "structure_Å": "C 0.00 0.00 0.00; H 0.66 0.24 0.85; H -1.03 0.31 0.26; H 0.01 -1.09 -0.17; N 0.47 0.70 -1.19; H 1.67 0.80 -1.30; C -0.25 0.33 -2.41; H -1.31 0.67 -2.35; H 0.22 0.82 -3.27; H -0.24 -0.76 -2.55; N 1.45 2.80 0.58; H 1.09 3.57 1.13; H 2.43 2.63 0.73; Si 0.78 2.53 -0.97; H 2.53 1.55 -1.28; N 1.14 3.22 -2.50; H 2.07 3.13 -2.87; H 0.71 4.10 -2.74; N -0.81 3.22 -0.72; H -1.46 3.29 -1.48; H -1.30 3.07 0.15"}]}], "rates": {"°C": [100, 200, 300, 400], "log10_rate_constant_cm3_per_molecule_and_s": {"ωB97M-V": [-30.3, -27.3, -25.2, -23.8], "PW6B95-D3(BJ)": [-30.9, -27.8, -25.6, -24.1], "PBE0-D3(BJ)": [-29.1, -26.3, -24.4, -23.1], "r²SCAN-D4": [-28.7, -26.0, -24.2, -22.9], "CCSD(T)": [-31.3, -28.1, -25.9, -24.3], "range": [2.6, 2.1, 1.7, 1.4]}, "ωB97M-V_log10_chance_per_collision": [-20.9, -18.0, -16.0, -14.5], "ωB97M-V_limited_at_300_°C_by": "a saddle", "ωB97M-V_tunnelling_factor_at_the_highest_saddle": [3.6, 2.1, 1.6, 1.4]}, "run_times": ["search over shapes, conformers and spins, with the learned potential OrbMol-v2, 4 runs (2 to 19 atoms): 12 to 67 s each on 4 vCPUs (AMD EPYC, Intel Xeon).", "ωB97X-D3(BJ) relaxations and vibrations, and single points in four functionals, in PySCF, 2 runs (2 to 10 atoms): 8 to 95 s each on 4 vCPUs (AMD EPYC).", "ωB97X-D3(BJ) relaxations and vibrations, and single points in four functionals, in PySCF, 2 runs (11 to 19 atoms): 147 to 591 s each on 8 vCPUs (AMD EPYC).", "search for a reaction's path, with the learned potential OrbMol-v2, 2 runs (21 atoms): 813 to 816 s each on 16 vCPUs (AMD EPYC).", "ωB97X-D3(BJ) saddle search and vibrations, and single points in four functionals, in PySCF (21 atoms): 1,036 s on 8 vCPUs (AMD EPYC).", "CCSD(T) in a triple-zeta basis, and MP2 in that and a quadruple-zeta one, in PySCF (21 atoms): 2,695 s on 32 vCPUs (AMD EPYC).", "CCSD(T) in a triple-zeta basis, and MP2 in that and a quadruple-zeta one, in PySCF, 2 runs (2 to 10 atoms): 4 to 91 s each on 4 vCPUs (AMD EPYC).", "CCSD(T) in a triple-zeta basis, and MP2 in that and a quadruple-zeta one, in PySCF (11 atoms): 273 s on 8 vCPUs (AMD EPYC).", "CCSD(T) in a triple-zeta basis, and MP2 in that and a quadruple-zeta one, in PySCF (19 atoms): 3,287 s on 16 vCPUs (AMD EPYC)."]}